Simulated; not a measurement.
{"property": "nucleation of a metal on a surface: a small cluster, flat against heaped", "metal": "Mg", "atoms": 4, "substrate": "hydroxylated α-Al₂O₃(0001), with 15.3 bridging OH per nm²", "series": ["Mg clusters on hydroxylated α-Al₂O₃(0001), with 15.3 bridging OH per nm², by the number of atoms", "Clusters of 4 atoms on hydroxylated α-Al₂O₃(0001), with 15.3 bridging OH per nm², by the metal", "Clusters of 4 Mg atoms, by the substrate"], "slab": "The slab was cut from the bulk crystal, with 4 Al–O₃–Al layers, of which the lowest is held. Each outer Al was replaced by three H. Its back is bare and relaxed. Its cell has 154 atoms.", "method": "Plane-wave PAW DFT, with a dipole correction, a 2×2 k-mesh and 0.03 eV of Gaussian smearing, from which the energies are extrapolated to none. r²SCAN+rVV10 (cutoff 570 eV) chose the structures. PBEsol (510 eV) and rev-vdW-DF2 (510 eV) relaxed those again wherever they give a value, with no wider search. All are on r²SCAN+rVV10's lattice. HSE06+D3(BJ) (510 eV) gives single points on r²SCAN+rVV10's structures. In the DFT code each final energy had a search for lower electronic states with collinear spins, which doesn't try every magnetic order. There is no spin–orbit, zero-point or thermal term, and no vibrations were calculated. The free atom is in each method's lowest state, which needn't be the real atom's.", "search": "The learned potentials PET-MAD-S v1.6.0 and PET-OMat-S v1.0.0 (with D3) and a third one relaxed 522 random, grown and altered starts, and any that split or came within 4.3 Å of its periodic image was dropped. r²SCAN+rVV10 at 450 eV on a 1×1 k-mesh shifted off Γ began to relax 13 of their low structures, and went on with 4, of which 1 had the full settings. A potential also chose some of the relaxations' steps, but every structure here ends on DFT's own forces (at most 0.06 eV/Å, or 0.08 in the other relaxed methods).", "definitions": "A cluster is heaped if an atom sits on top of others, or stands over 1.2 Å above one and clearly further from the slab, so an upright one counts. Any other is called flat, and can be tilted, puckered or even three-dimensional. Either may be a saddle. One under which a bond of the slab has parted counts apart, as reacted. Reactions, alloying and defects weren't searched for. But for their difference, the energies are of the lower of flat and heaped, and a positive binding is a gain.", "known_errors": "This method missed our own marks against measurements. In r²SCAN+rVV10, dimers' binding on metals had a median error of 47% (0.09 eV; always guessing the measured median gives 34%), too strong in 6 of 14, with the right sign in 10 of 11 changes over 0.1 eV. Lone atoms' binding, nearly all on metals, had a median error of 26% (0.53 eV; always guessing the measured median gives 15%), too strong in 21 of 26, with the right sign in 48 of 62 changes over 0.1 eV. Whether the flat cluster of six is the lower gave the observed wetting in 50 of 59 pairs, and wrongly said 'wets' in 9 and 'does not wet' in 0, while guessing that metals alone are wetted gets 50. No nitride, silica or passivated face was among these. A search of twice the effort from another seed, on 25 random pairs of this sort, ended over 0.1 eV lower for 8 of 129 structures and as much higher for 1 (by at most 1.2 eV, or 11% of that one's binding against free atoms). It found 6 forms that the first hadn't, and missed 3. With a denser mesh (and a metal one layer thicker) or a wider sheet, the binding per atom of 12 clusters of four against free atoms moved by at most 0.09 eV (2%). Heaped less flat moved by at most 0.11 eV (10% of its mean size), but for one case whose new search missed the lowest heap, by 2.0 eV.", "doubts": ["Some of these results are doubtful; see the notes after them."], "energies_eV": {"binding per atom, against lone adatoms": {"r²SCAN+rVV10": 0.39, "PBEsol": 0.42, "rev-vdW-DF2": 0.24, "HSE06+D3(BJ)": 0.31}, "binding of the last atom, against a lone adatom": {"r²SCAN+rVV10": 0.76, "PBEsol": 0.76, "rev-vdW-DF2": 0.46}, "energy per atom over the bulk metal": {"r²SCAN+rVV10": 0.9, "PBEsol": 0.88, "rev-vdW-DF2": 0.72}, "binding per atom, against free atoms": {"r²SCAN+rVV10": 0.92, "PBEsol": 0.84, "rev-vdW-DF2": 0.65, "HSE06+D3(BJ)": 0.89}, "binding against two clusters, of 2 and 2 atoms": {"r²SCAN+rVV10": 1.69, "PBEsol": 1.56, "rev-vdW-DF2": 1.16, "HSE06+D3(BJ)": 1.28}}, "agreement_on_the_sign": {"binding per atom, against lone adatoms": "all 4 methods agree"}, "forms_not_found": {"flat": "Of the flat structures that r²SCAN+rVV10 followed, 2 became heaped."}, "structures_in_r²SCAN+rVV10": {"surface_cell_ang": [[12.58, 0.0], [-6.29, 10.89]], "heaped": {"shape": "three-dimensional", "raised_atoms": 3, "distances_between_neighbours_ang": [2.88, 2.9, 2.92, 3.2, 3.27, 3.35], "each_atom's_nearest_in_the_slab_ang": ["O 2.08, O 2.16, O 2.19", "H 3.15, H 3.29", "H 4.88", "H 3.03, H 3.20"], "heights_over_the_clean_slab's_highest_atom_but_H_ang": [1.52, 3.68, 4.71, 3.51], "largest_move_of_a_slab_atom_but_H_ang": 0.16, "bader_charge_e": 0.34, "atoms'_Hirshfeld_moments_muB": [0.0, 0.0, 0.0, 0.0], "moment_of_the_cell_muB": 0.0, "highest_filled_and_lowest_empty_level_on_the_mesh_from_the_vacuum_eV": [-3.78, -2.88], "binding_within_the_cluster_lifted_off_and_frozen_eV": 1.61, "binding_of_that_frozen_cluster_to_the_slab_eV": 2.06, "distance_to_its_periodic_image_ang": 9.7, "atoms_from_its_middle_ang": ["Mg 0.76 0.71 -1.84", "Mg -1.69 0.60 0.32", "Mg 1.02 0.53 1.35", "Mg -0.09 -1.84 0.16"], "nearest_slab_atoms_ang": ["O -0.25 -0.12 -3.45", "O 2.23 0.33 -3.37", "O 0.60 2.27 -3.36", "H -0.11 -1.09 -3.44", "H -0.32 2.61 -3.37", "H 3.00 0.93 -3.33", "Al 0.88 0.84 -4.70", "H -1.35 -2.72 -2.45", "H -2.34 1.86 -2.48", "H 1.64 -2.44 -2.46", "H -2.68 -0.88 -2.45"]}}, "states_in_HSE06+D3(BJ)": {"heaped": {"moment_of_the_cell_muB": 0.0, "highest_filled_and_lowest_empty_level_on_the_mesh_from_the_vacuum_eV": [-3.91, -2.67]}, "clean slab": {"band_edges_from_the_vacuum_on_a_3x3_mesh_through_Gamma_eV": [-6.32, -0.63]}}, "lone_adatom": {"binding_against_the_free_atom_eV": {"r²SCAN+rVV10": 0.52, "PBEsol": 0.42, "rev-vdW-DF2": 0.41, "HSE06+D3(BJ)": 0.58}, "in_r²SCAN+rVV10": {"each_atom's_nearest_in_the_slab_ang": ["O 2.13"], "heights_over_the_clean_slab's_highest_atom_but_H_ang": [2.14], "largest_move_of_a_slab_atom_but_H_ang": 0.06, "bader_charge_e": 0.2, "atoms'_Hirshfeld_moments_muB": [0.0], "moment_of_the_cell_muB": 0.0, "highest_filled_and_lowest_empty_level_on_the_mesh_from_the_vacuum_eV": [-3.97, -1.78]}}, "free_atom's_unpaired_electrons": {"r²SCAN+rVV10": 0.0, "PBEsol": 0.0, "rev-vdW-DF2": 0.0, "HSE06+D3(BJ)": 0.0}, "bulk_metal_cohesive_energy_eV": {"r²SCAN+rVV10": 1.82, "PBEsol": 1.72, "rev-vdW-DF2": 1.37}, "clean_slab_in_r²SCAN+rVV10": {"band_edges_from_the_vacuum_on_a_3x3_mesh_through_Gamma_eV": [-5.57, -0.57]}, "other_runs": "Those of the lone adatom, the clean slab and the other references are in this pair's record of two atoms, and each smaller cluster's in its own.", "notes_on_the_results": {"doubts": ["Under the heaped cluster of 3, a slab atom over 4.5 Å away moved by 1.0 Å, so its energy may include a change of the surface itself.", "Under the heaped cluster, a slab atom over 4.5 Å away moved by 1.4 Å, so its energy may include a change of the surface itself.", "The program questioned the state or energy of the lone adatom in HSE06+D3(BJ) (dispersion_reference_change)."]}, "run_times": ["relaxations with a learned potential, and not DFT, 4 runs (158 atoms): 2 to 29 s each on one shared H100.", "search for a cluster's structures on the learned potential PET-MAD-S v1.6.0 (158 atoms): 848 s on 8 vCPUs (Intel Xeon).", "search for a cluster's structures on the learned potential PET-OMat-S v1.0.0 (158 atoms): 2,428 s on 8 vCPUs (AMD EPYC).", "r²SCAN+rVV10 points of a first look at a cluster (first steps chosen on PET-MAD-S v1.6.0, corrected to them), in the DFT code, 5 runs (158 atoms): 23 to 37 s each on one H100.", "r²SCAN+rVV10 points of a first look at a cluster (first steps chosen on PET-OMat-S v1.0.0, corrected to them), in the DFT code, 5 runs (158 atoms): 20 to 22 s each on one H100.", "r²SCAN+rVV10 points of a first look at a cluster, in the DFT code, 3 runs (158 atoms): 12 to 16 s each on one H100.", "r²SCAN+rVV10 points that relax a cluster (first steps chosen on PET-MAD-S v1.6.0, corrected to them), in the DFT code, 2 runs (158 atoms): 37 to 54 s each on one H100.", "r²SCAN+rVV10 points that relax a cluster, in the DFT code, 2 runs (158 atoms): 8 to 9 s each on one H100.", "r²SCAN+rVV10 points that relax a cluster, with the search for lower states (first steps chosen on PET-MAD-S v1.6.0, corrected to them), in the DFT code (158 atoms): 43 s on one H100.", "PBEsol points that relax a cluster, with the search for lower states (first steps chosen on PET-MAD-S v1.6.0, corrected to them), in the DFT code (158 atoms): 31 s on one H100.", "rev-vdW-DF2 points that relax a cluster, with the search for lower states (first steps chosen on PET-MAD-S v1.6.0, corrected to them), in the DFT code (158 atoms): 39 s on one H100.", "HSE06+D3(BJ) single point of a cluster on its slab, with the search for lower states, in the DFT code (158 atoms): 53 s on one H100.", "r²SCAN+rVV10 single points of a cluster lifted off its slab, with the search for lower states, in the DFT code (4 atoms): 16 s on one H100."]}